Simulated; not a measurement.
{"formula": "CrPd2Pt5", "space_group": "I4/mmm", "property": "magnetocrystalline anisotropy and orbital moments", "method": {"name": "r²SCAN with spin–orbit coupling, in the projected form, by second variation, summed by tetrahedra", "program": "dft", "known_error": "On 20 ferromagnetic metals in our tests, given their measured structures and orders, it had the measured easy direction for 16 and the anisotropy constant within a factor of two for 10, but another order can reverse its sign. r²SCAN has no unique form for spins that can tilt. On 60 random magnets with small cells, in the DFT code but with smearing, older PAW data and coarser k-meshes, the spin–orbit part in its multicollinear form, which we trust less, differed from the projected form's by a median of 21%, and had the other sign for 6. In the projected form, second variation came within 10% of self-consistent runs for 56 of the 58 of those that had both."}, "notes": ["In the calculated order, spins are opposed in all of the Cr–Cr pairs at 3.91 Å and in none at 5.53 Å. The real crystal's pattern can be another.", "With so heavy an element, second variation can be a third off a self-consistent result.", "The anisotropy is for 0 K, and includes the dipolar energy. We haven't tested the orbital moments against measurements.", "An element's sites are numbered as they come in the structure.", "The remaining notes are on the crystal's structure and ground state.", "r²SCAN can give a metal moments that are too large, or that the real one lacks, and can choose the wrong order."], "caution": "The crystal's structure or ground state is in some doubt; see the notes after the results.", "values": {"anisotropy_constant_MJ_per_m3": 1.35, "anisotropy_energy_meV_per_magnetic_atom": 1.0, "easy_axis": "[110]", "hard_axis": "[1 −1 0]", "direction_is_clear_of_the_k_point_error": true, "orbital_moments_μB": {"spins along [110]": {"Cr": 0.133, "Pd": 0.001, "Pt1": 0.03}, "spins along c": {"Cr": 0.108, "Pd": 0.004, "Pt1": 0.003}}}, "structure": {"cell": {"a": 3.91, "c": 15.649}, "sites": [["Cr", "2a", 0, 0, 0], ["Pd", "4e", 0, 0, 0.2527], ["Pt", "2b", 0, 0, 0.5], ["Pt", "8g", 0, 0.5, 0.1213]], "relaxed_in": "r²SCAN", "starting_structure": "a guess, made by putting other elements into another crystal's structure, and relaxing or resizing it with learned potentials"}, "ground_state": {"method": "r²SCAN", "program": "dft", "energy_above_hull_meV_per_atom": 0, "magnetic_order": "antiferromagnetic", "kind_of_order_is_decided_in_this_method": false}, "notes_on_the_results": {"notes": ["Spin–orbit coupling is added to the collinear state by second variation. In r²SCAN the spin moments within atomic spheres are Cr ±3.05, Pd ±0.11, Pt1 ±0.03 μB.", "The easiest direction is [110]. Spins along c cost 1.01 meV per magnetic atom more, and along [1 −1 0], the hardest, 1.19. The barrier between the first two is K = 1.35 MJ/m³, to within about 0.12 from the k-points and how they are summed. The order has less symmetry than the crystal, and this is for the domain whose spins are reversed by the shortest step along [1 −1 1] and kept by that along [111].", "In meV per magnetic atom, the energy along c less that along [110] is made of +1.15 from spin–orbit coupling in second variation with smearing, −0.12 from removing the smearing and −0.01 from the dipolar fields between the atoms (without a sample's shape). Half the change in each element's spin–orbit energy is Cr −0.12, Pd +0.18, Pt +1.08. That splits what two elements cause together equally between them, and would add up to the first part if second order were exact.", "Orbital moments are means over a site's atoms, projected on orthogonalised (Löwdin) atomic orbitals, in second variation, and positive where parallel to the atom's spin.", "The dipolar part is summed over the spin density of the run without spin–orbit coupling. It leaves out each atom's field on itself, taking an atom to be all the points that lie nearest to it.", "In its projected form, r²SCAN sees the spin density only along the direction that is being tested, so a tilt of the spins away from that direction has no exchange field.", "By the DFT code's own check, second variation's spin–orbit part may be off even in sign, through terms of higher order in the coupling or too coarse a k-mesh.", "The finest k-mesh has 8,100 points. The directions' energies are summed on it by tetrahedra, which have no smearing but converge more slowly with the k-mesh. The density, the spin and orbital moments and the elements' shares have a Gaussian smearing of 0.1 eV. The PAW data and the cutoff, of 627 eV, are the defaults of the DFT code.", "The remaining notes are on the crystal's structure and ground state.", "The magnetic order is undecided, since the lowest states are too close to rank with confidence."]}, "run_times": {"this_property": ["r²SCAN single point (16 atoms, 300 k-points, spin-polarised): 30 s on 16 vCPUs (Intel Xeon).", "NumPy and SciPy, dipolar sum over the spin density: 5 s on 16 vCPUs (Intel Xeon).", "r²SCAN single point with force-theorem magnetic anisotropy, continued from the converged state, 2 runs (16 atoms, 300 k-points, spin-polarised): 4.7 min (2,400-point k-mesh for the non-self-consistent bands) and 12 min (8,100-point k-mesh for the non-self-consistent bands) on 16 vCPUs (Intel Xeon).", "Together these used 4.6 vCPU-hours."]}}